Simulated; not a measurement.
{"series": "Adsorption of the hydrides of C, N, O and F on fluorinated hexagonal La₂O₃(0001), with 15.0 F per nm²", "what_changes": "the element", "about": "These values are gathered from the members' own records, and the series may have further members that aren't given here. A pair of members is compared in the methods that have both. The methods disagree on it if two put it in opposite orders, each by more than any stated margin, and it's otherwise too close to tell if one is within that margin. Signs are counted likewise. A percentage is null where the mean size is within the margin. Agreement between methods doesn't show that they're right.", "quantities": [{"quantity": "adsorption energy, in eV", "methods_and_checks": ["Plane-wave PAW DFT, with one adsorbate in a periodic slab's cell. A learned potential proposed the poses, r²SCAN+rVV10 relaxed the best, and the other functionals took its lowest structure, which they relaxed again on metals and left as it was elsewhere, so another form may be lower in them. Each value is for the lowest structure found in which the adsorbate stays whole, counted from the clean slab and the free adsorbate, and is negative for binding. A member that reacted in every start, or in effect in its lowest structure, is missing. Reactions weren't searched for and no barrier was calculated, so a member with no remark on a lower product may be only metastable too. Members can also differ in their cell, as each one's coverage shows, and unlike surfaces in their slab's thickness and in how fully they're ended."], "members": [{"member": "CH4", "note": "0.8 per nm²; C bonded to the surface's La at 3.19 Å; counted from a metastable form of the clean slab; its class is unchecked against measurements", "r²SCAN+rVV10": -0.23, "rev-vdW-DF2": -0.16, "RPBE-D3": -0.16, "HSE06-D3": -0.22, "ωB97M-V": -0.22}, {"member": "NH3", "note": "0.8 per nm²; N bonded to the surface's La at 2.67 Å; counted from a metastable form of the clean slab; its class is unchecked against measurements", "r²SCAN+rVV10": -0.93, "rev-vdW-DF2": -0.85, "RPBE-D3": -0.79, "HSE06-D3": -0.92, "ωB97M-V": -0.93}, {"member": "H2O", "note": "0.8 per nm²; O bonded to the surface's La at 2.60 Å, hydrogen-bonded, with 1 La–F bond of the slab opened; counted from a metastable form of the clean slab; its class is unchecked against measurements", "r²SCAN+rVV10": -0.83, "rev-vdW-DF2": -0.7, "RPBE-D3": -0.63, "HSE06-D3": -0.76, "ωB97M-V": -0.79}, {"member": "HF", "note": "0.8 per nm²; F bonded to the surface's La at 2.60 Å, hydrogen-bonded; counted from a metastable form of the clean slab; its class is unchecked against measurements", "r²SCAN+rVV10": -0.67, "rev-vdW-DF2": -0.55, "RPBE-D3": -0.4, "HSE06-D3": -0.58, "ωB97M-V": -0.59}], "agreement": {"margin": 0.05, "all methods": {"on_each_member's_sign": {"agree": 4, "disagree": 0}, "on_each_pair's_order": {"agree": 6, "disagree": 0}}, "rev-vdW-DF2 against r²SCAN+rVV10": {"on_each_member's_sign": {"agree": 4, "disagree": 0}, "on_each_pair's_order": {"agree": 6, "disagree": 0}, "mean_difference": 0.1, "mean_absolute_difference_as_percent_of_the_mean_size": 15.0, "mean_absolute_difference_in_changes_between_members_as_percent_of_their_mean_size": 9.7}, "RPBE-D3 against r²SCAN+rVV10": {"on_each_member's_sign": {"agree": 4, "disagree": 0}, "on_each_pair's_order": {"agree": 6, "disagree": 0}, "mean_difference": 0.17, "mean_absolute_difference_as_percent_of_the_mean_size": 25.6, "mean_absolute_difference_in_changes_between_members_as_percent_of_their_mean_size": 29.2}, "HSE06-D3 against r²SCAN+rVV10": {"on_each_member's_sign": {"agree": 4, "disagree": 0}, "on_each_pair's_order": {"agree": 6, "disagree": 0}, "mean_difference": 0.045, "mean_absolute_difference_as_percent_of_the_mean_size": 6.8, "mean_absolute_difference_in_changes_between_members_as_percent_of_their_mean_size": 13.3}, "ωB97M-V against r²SCAN+rVV10": {"on_each_member's_sign": {"agree": 4, "disagree": 0}, "on_each_pair's_order": {"agree": 6, "disagree": 0}, "mean_difference": 0.0325, "mean_absolute_difference_as_percent_of_the_mean_size": 4.9, "mean_absolute_difference_in_changes_between_members_as_percent_of_their_mean_size": 11.9}}}]}